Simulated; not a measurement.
{"formula": "Cs2LiAg3F12", "space_group": "R-3", "property": "orbital make-up of the electronic states", "method": {"name": "r²SCAN, with Löwdin's projections of the states", "program": "our DFT code", "known_error": "In our tests on 61 crystals, our DFT code and VASP agreed within 0.05 eV on a centre and 1 point on a share nine times in ten, but another choice of orbitals often changes a share by 10 to 60% of itself, and typically moves a centre by 0.1 eV, or by 0.3 for an early metal's d and 0.7 for a metal's p."}, "notes": ["Our DFT code projects the states on free atoms' orbitals, made orthogonal by Löwdin's method, and our own script averages over energy, so counts and shares are approximate.", "A shell's centre is the mean energy of the middle 80% of its filled states, over all its element's atoms, and its marks are the means around their 10% and 90% points. Its count includes its share of the bonds, so a formally empty shell has one too.", "What a shell has below the lowest energy that is counted, as in the 2s bands of N, O and F, is left out, so its count can be short.", "Energies are from the valence-band top, and states are counted down to −12 eV, or −17 for Cs 5p. A shell may have gaps between its marks, so its centre is a mean and needn't be a level. Weight in a distant band can pull a mark far out, and the centre too.", "The shares of the highest filled and the lowest empty state are means over any states that are degenerate with them. Those within 0.3 eV can differ, since a flatter band nearby can outweigh that state.", "The rest of the states lies in shells that aren't named, such as most elements' outer s, or in no orbital, as between the atoms. Most metals' empty p shells aren't projected on, so their neighbours' counts and shares take in part of that weight.", "The empty d shell of Cs isn't projected on, so the other atoms' shares take in part of that weight.", "These states are calculated without spin–orbit coupling, which would split Cs 5p.", "The remaining notes are on the crystal's structure and ground state.", "In our tests on oxides and fluorides of Cu or Ag that is beyond divalent, the gap in r²SCAN was typically 45 to 65% narrower than HSE06's, which may itself be too wide."], "values": {"filled_shells": {"Cs 5p": {"electrons_per_atom": 6.0, "centre_eV": -4.56, "lower_mark_eV": -5.0, "upper_mark_eV": -3.3}, "Ag 4d": {"electrons_per_atom": 8.9, "centre_eV": -3.01, "lower_mark_eV": -5.3, "upper_mark_eV": -0.4}, "F 2p": {"electrons_per_atom": 5.6, "centre_eV": -2.09, "lower_mark_eV": -4.7, "upper_mark_eV": -0.6}}, "shares_within_0.3_eV_of_the_valence_band_top_percent": {"F 2p": 57, "Ag 4d": 40, "the rest": 3}, "shares_within_0.3_eV_of_the_conduction_band_bottom_percent": {"F 2p": 53, "Ag 4d": 44, "the rest": 3}, "shares_of_the_highest_filled_state_percent": {"F 2p": 57, "Ag 4d": 40, "the rest": 3}, "shares_of_the_lowest_empty_state_percent": {"F 2p": 52, "Ag 4d": 44, "the rest": 4}}, "structure": {"cell": {"a": 7.825, "c": 16.87}, "sites": [["Cs", "6c", 0, 0, 0.3684], ["Li", "3a", 0, 0, 0], ["Ag", "9d", 0.5, 0, 0.5], ["F", "18f", 0.0278, 0.2267, 0.9318], ["F", "18f", 0.0671, 0.5872, 0.8888]], "relaxed_in": "r²SCAN", "starting_structure": "a guess, made by putting other elements into another crystal's structure, and relaxing or resizing it with learned potentials"}, "ground_state": {"method": "r²SCAN", "program": "our DFT code", "energy_above_hull_meV_per_atom": 0, "magnetic_order": "none"}, "notes_on_the_results": {"notes": ["The highest energy at which Cs 5p holds most of the states is −4.13 eV, and the next band begins 0.05 eV above that."]}, "run_times": {"this_property": ["Our DFT code, r²SCAN single point with density of states (18 atoms, 4×4×4 k-mesh, 9×9×9 k-mesh for the density of states): 39 s on 16 vCPUs (Intel Xeon)."]}}